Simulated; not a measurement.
{"material": "Pm-3m MgAg(110) on Pmc2₁ AlInN₂(100) [wurtzite (11-20)]", "family": "metals on semiconductors and insulators", "design": {"substrate": "AlInN2", "film": "MgAg", "fit": 1}, "method": "One abrupt interface between two stoichiometric slabs in vacuum, at 0 K, with the film strained to the substrate. Indices are on the axes of each space group's standard setting. Each crystal was relaxed beforehand in r²SCAN+rVV10 in VASP. The learned potential PET-MAD ranked its faces and endings, and with D3 chose the arrangement, and but for magnetic metals and some other magnets set the film's thinning and inner displacements and each slab's far face, which DFT holds as they are. r²SCAN+rVV10 in our DFT code (PAW, 480 eV, dipole correction) relaxed up to 6 Å on each side of the interface, and the same atoms of each slab alone, for up to three pairs of endings. The values are those of the pair with the highest work of separation less the cost of its two cuts, which is the potential's less what the bare slabs gain in DFT. Band edges are those of the unstrained bulk crystals in HSE06, plus any spin–orbit shift from r²SCAN in VASP, lined up by the atoms' potentials in each slab's middle, and followed to the interface along any field there.", "check_against_measurements": {"summary": "The barriers were compared with published measurements on 249 pairs, whatever face was measured and with a pair's two barriers related by its measured gap, and were 0.45 eV off for electrons and 0.53 for holes (root mean square), with the largest misses on wide gaps. Their differences between two substrates under one metal beat predicting none, though for electrons only narrowly without the gaps of over 5 eV, but those between two metals on one substrate didn't: they were 0.44 eV off against 0.38, though 70% of those measured at 0.2 eV or more had the right sign. The works were compared with those of 62 pairs, mostly from liquid drops on ceramics or glass and then raised by 28% (the median by which the solid metals' calculated surface energies exceed their liquids' measured surface tensions), and were 0.76 J/m² too high on average, most of all on nitrides, SiC and diamond, and their differences were worse than predicting none (1.04 against 0.54 J/m²). The dipole is unchecked. Where two metals' barriers were calculated to differ by 0.65 eV or more, the measured difference was typically a third of that, so a ranking of metals is the calculation's, and may not hold in real contacts. The 25 electron barriers that were calculated at 0.6 eV or less, with 1.5 eV or more for holes, were 0.5 eV too low on average. About a fifth of the library was added after this comparison: most of its magnets, ordered alloys and semimetals, every crystal of over 24 atoms, and those with Pr, Nd or a noble gas. Eleven electron barriers with those metals, seven of them Cr's, were then 0.77 eV off, or 0.43 without Cr on BN, which was 2.2 eV too low. Three more were stopped unfinished.", "properties": {"electron barrier": {"bar": "missed, with an error in a change of substrate of 0.63 eV, against a bar of 0.40 and 1.31 for predicting no change", "least_change_taken_as_resolved": "0.65 eV"}, "hole barrier": {"bar": "missed, with an error in a change of substrate of 0.80 eV, against a bar of 0.40 and 1.71 for predicting no change", "least_change_taken_as_resolved": "0.8 eV"}}, "failed": {"a barrier's change between two metals on one substrate": "an error of 0.44 eV, against a bar of 0.40 and 0.38 for predicting no change", "work of separation": "an error in a change of 1.04 J/m², against a bar of 0.45 and 0.54 for predicting no change"}}, "known_limit": "Against measurements of liquid metals on crystals with a gap, this method's works of separation did worse than predicting no change. They are those of ideal, clean faces, and can be many times the measured ones, above all on diamond, SiC and nitrides.", "warnings": ["Under this face, AlInN₂'s ordered cell has planes with unlike shares of In and Al, where a random alloy's are alike. So its bare levels and the values belong to this ordering and ending, and needn't be the alloy's.", "AlInN₂ is a small ordered cell, which stands for a crystal whose mixed atoms are usually disordered. Its gap and band edges may differ from a random one's by a few tenths of an eV.", "Nothing tests how far the two crystals would react in time, or whether this interface could be grown. Other faces, endings or oxygen contents can give very different values."], "caution": "Some of these results are doubtful; see the notes after them.", "substrate": {"formula": "AlInN2", "space_group": "Pmc2_1", "lattice_lengths_A": [3.288, 5.762, 5.368], "face": "(100)", "cells_in_the_ending": 1, "outer_planes_before_relaxing": "In₂N₂, Al₂N₂ at 1.6 Å", "on_the_relaxed_bare_face": "each element's outermost atom lies at a depth of 0.0 Å for N, 0.0 Å for In and 1.6 Å for Al", "hse06_gap_eV": 2.51, "r2scan_rvv10_gap_without_spin_orbit_coupling_eV": 1.75, "spin_orbit_coupling_included": true, "bare_ionisation_energy_eV": 5.72, "bare_electron_affinity_eV": 3.2}, "film": {"formula": "MgAg", "space_group": "Pm-3m", "lattice_lengths_A": [3.286, 3.286, 3.286], "face": "(110)", "cells_in_the_ending": 1, "outer_planes_before_relaxing": "MgAg, MgAg at 2.3 Å", "on_the_relaxed_bare_face": "each element's outermost atom lies at a depth of 0.0 Å for Mg and 0.2 Å for Ag", "note": "The lattice lengths are the unstrained crystal's, and the bare levels the strained film's.", "bare_work_function_eV": 4.11}, "fit": "6 cells of MgAg(110) on 3 of AlInN₂(100), with [1-11] along [010], in 92.8 Å² and 204 atoms; the film is strained by +1.2% and +0.1% in the plane and −0.2% along its normal", "values": {"electron_barrier_eV": 1.24, "hole_barrier_eV": 1.27, "work_of_separation_J_per_m2": 2.35, "shortest_distance_across_A": 2.0, "interface_dipole_eV": -0.33}, "standard_errors": {}, "definitions": {"electron_barrier_eV": "The substrate's conduction edge less the Fermi level.", "hole_barrier_eV": "The Fermi level less the substrate's valence edge.", "work_of_separation_J_per_m2": "The energy to part the interface into two relaxed slabs, with the film still strained.", "shortest_distance_across_A": "The shortest distance between an atom of the substrate and one of the film.", "interface_dipole_eV": "How far joining raises the film's levels against the substrate's, from where a common vacuum level puts them."}, "search": ["the learned potential PET-MAD, with D3's dispersion, relaxed 32 placings of 2 pairs of endings, and has a work of separation of 2.46 J/m² for this one", "AlInN₂ ends, before relaxing and in one cell of its face, in In₂N₂, Al₂N₂ at 1.6 Å", "MgAg ends, before relaxing and in one cell of its face, in MgAg, MgAg at 2.3 Å", "AlInN₂'s indices are on its ordered cell's axes, and its (100) is the (11-20) face of its parent wurtzite"], "other_endings": ["in the same DFT with AlInN₂ ending in Al₂N₂, In₂N₂ at 1.6 Å, which ranks 0.48 J/m² behind: electron barrier 0.38 eV, hole barrier 2.13 eV, dipole −0.55 eV and work of separation 1.88 J/m², with a bare ionisation energy of 6.79 eV for AlInN₂ and Mg–N nearest across (its joined cell's furthest atom, of Mg, moved 2.94 Å; less sure, for a rearranged joined cell)"], "bonding": "shortest distance across 2.00 Å (Mg–N, the film's atom first); contacts within 1.17 times their covalent radii and 0.7 Å of both atoms' shortest: Mg–N 6.5 per nm² at 2.00–2.05 Å, Ag–In 6.5 per nm² at 2.72–2.77 Å", "structure": {"cell_A": [[0.0, 5.762, 0.0], [-16.105, 0.0, 0.0], [0.0, 0.0, 43.2]], "symbols": "Al Al N N In In N N Al Al N N In In N N Al Al N N In In N N Al Al N N In In N N Al Al N N In In N N Al Al N N In In N N Al Al N N In In N N Al Al N N In In N N Al Al N N In In N N Al Al N N In In N N Al Al N N In In N N Al Al N N In In N N Al Al N N In In N N Al Al N N In In N N Al Al N N In In N N Al Al N N In In N N Al Al N N In In N N Al Al N N In In N N Mg Ag Mg Ag Mg Ag Mg Ag Mg Ag Mg Ag Mg Ag Mg Ag Mg Ag Mg Ag Mg Ag Mg Ag Mg Ag Mg Ag Mg Ag Mg Ag Mg Ag Mg Ag Mg Ag Mg Ag Mg Ag Mg Ag Mg Ag Mg Ag Mg Ag Mg Ag Mg Ag Mg Ag Mg Ag Mg Ag", "substrate_atoms": 144, "positions_from_the_learned_potential_A": [[-7.98, 3.59, 6.96], [-10.66, 2.18, 6.96], [-6.23, 3.67, 6.65], [-8.91, 2.1, 6.65], [-10.76, 4.79, 8.23], [-8.08, 0.98, 8.23], [-8.59, 4.67, 8.36], [-5.9, 1.09, 8.36], [-8.04, 3.79, 9.99], [-10.72, 1.97, 9.99], [-6.15, 3.68, 9.94], [-8.83, 2.08, 9.94], [-10.73, 4.75, 11.6], [-8.05, 1.01, 11.6], [-8.55, 4.67, 11.6], [-5.87, 1.09, 11.6], [-8.04, 3.81, 13.25], [-10.73, 1.96, 13.25], [-6.16, 3.65, 13.25], [-8.85, 2.11, 13.25], [-10.73, 4.75, 14.89], [-8.05, 1.01, 14.89], [-8.55, 4.67, 14.89], [-5.87, 1.09, 14.89], [-8.04, 3.81, 16.54], [-10.73, 1.96, 16.54], [-6.16, 3.65, 16.54], [-8.85, 2.11, 16.54], [-10.73, 4.75, 18.18], [-8.05, 1.01, 18.18], [-8.55, 4.67, 18.18], [-5.87, 1.09, 18.18], [-8.04, 3.81, 19.82], [-10.73, 1.96, 19.82], [-6.16, 3.65, 19.82], [-8.85, 2.11, 19.82], [-10.75, 4.77, 21.47], [-8.06, 1.0, 21.47], [-8.57, 4.67, 21.44], [-5.89, 1.09, 21.43], [-8.07, 3.81, 23.07], [-10.76, 1.97, 23.09], [-6.19, 3.64, 23.12], [-8.88, 2.11, 23.12], [-10.79, 4.78, 24.8], [-8.11, 1.04, 24.78], [-8.62, 4.71, 24.63], [-5.95, 1.02, 24.6], [-2.61, 3.59, 6.96], [-5.29, 2.18, 6.96], [-0.86, 3.67, 6.65], [-3.54, 2.1, 6.65], [-5.39, 4.79, 8.23], [-2.71, 0.98, 8.23], [-3.22, 4.67, 8.36], [-0.54, 1.09, 8.36], [-2.67, 3.79, 9.99], [-5.35, 1.97, 9.99], [-0.78, 3.68, 9.94], [-3.47, 2.08, 9.94], [-5.36, 4.75, 11.6], [-2.68, 1.01, 11.6], [-3.18, 4.67, 11.6], [-0.5, 1.09, 11.6], [-2.67, 3.81, 13.25], [-5.36, 1.96, 13.25], [-0.8, 3.65, 13.25], [-3.48, 2.11, 13.25], [-5.36, 4.75, 14.89], [-2.68, 1.01, 14.89], [-3.18, 4.67, 14.89], [-0.5, 1.09, 14.89], [-2.67, 3.81, 16.54], [-5.36, 1.96, 16.54], [-0.8, 3.65, 16.54], [-3.48, 2.11, 16.54], [-5.36, 4.75, 18.18], [-2.68, 1.01, 18.18], [-3.18, 4.67, 18.18], [-0.5, 1.09, 18.18], [-2.67, 3.81, 19.82], [-5.36, 1.96, 19.82], [-0.8, 3.65, 19.82], [-3.48, 2.11, 19.82], [-5.38, 4.75, 21.48], [-2.69, 1.01, 21.47], [-3.2, 4.68, 21.43], [-0.51, 1.08, 21.44], [-2.7, 3.82, 23.07], [-5.39, 1.94, 23.07], [-0.82, 3.62, 23.12], [-3.51, 2.12, 23.12], [-5.43, 4.69, 24.81], [-2.76, 1.07, 24.81], [-3.26, 4.74, 24.6], [-0.57, 1.0, 24.64], [-13.35, 3.59, 6.96], [-16.03, 2.18, 6.96], [-11.6, 3.67, 6.65], [-14.28, 2.1, 6.65], [-0.03, 4.79, 8.23], [-13.45, 0.98, 8.23], [-13.96, 4.67, 8.36], [-11.27, 1.09, 8.36], [-13.4, 3.79, 9.99], [-16.09, 1.97, 9.99], [-11.52, 3.68, 9.94], [-14.2, 2.08, 9.94], [-16.1, 4.75, 11.6], [-13.42, 1.01, 11.6], [-13.92, 4.67, 11.6], [-11.24, 1.09, 11.6], [-13.41, 3.81, 13.25], [-16.09, 1.96, 13.25], [-11.53, 3.65, 13.25], [-14.22, 2.11, 13.25], [-16.1, 4.75, 14.89], [-13.42, 1.01, 14.89], [-13.92, 4.67, 14.89], [-11.24, 1.09, 14.89], [-13.41, 3.81, 16.54], [-16.09, 1.96, 16.54], [-11.53, 3.65, 16.54], [-14.22, 2.11, 16.54], [-16.1, 4.75, 18.18], [-13.42, 1.01, 18.18], [-13.92, 4.67, 18.18], [-11.24, 1.09, 18.18], [-13.41, 3.81, 19.82], [-16.09, 1.96, 19.82], [-11.53, 3.65, 19.82], [-14.22, 2.11, 19.82], [-0.01, 4.75, 21.48], [-13.44, 1.0, 21.48], [-13.94, 4.67, 21.45], [-11.26, 1.1, 21.45], [-13.43, 3.81, 23.1], [-0.02, 1.92, 23.09], [-11.55, 3.68, 23.14], [-14.24, 2.1, 23.14], [-0.05, 4.67, 24.79], [-13.49, 1.03, 24.82], [-13.98, 4.69, 24.67], [-11.31, 1.12, 24.67], [-11.08, 2.25, 36.55], [-11.08, 5.13, 36.35], [-9.74, 4.16, 34.14], [-12.43, 3.21, 34.21], [-11.08, 2.25, 31.88], [-11.08, 5.13, 31.88], [-9.66, 3.95, 29.6], [-12.3, 3.02, 29.41], [-10.99, 1.89, 26.55], [-11.04, 4.82, 27.52], [-13.76, 4.17, 36.55], [-13.76, 1.29, 36.35], [-12.42, 0.32, 34.14], [-15.11, 5.13, 34.21], [-13.77, 4.17, 31.88], [-13.77, 1.29, 31.88], [-12.48, 0.15, 29.63], [-15.19, 5.47, 29.46], [-13.65, 4.11, 26.6], [-13.72, 1.37, 27.53], [-3.03, 2.25, 36.55], [-3.03, 5.13, 36.35], [-1.69, 4.16, 34.14], [-4.37, 3.21, 34.21], [-3.03, 2.25, 31.88], [-3.03, 5.13, 31.88], [-1.74, 4.27, 29.63], [-4.24, 3.11, 29.63], [-2.92, 4.22, 26.5], [-3.08, 1.66, 27.48], [-0.34, 0.33, 36.55], [-0.34, 3.21, 36.35], [-15.11, 2.24, 34.14], [-1.69, 1.29, 34.21], [-0.35, 0.32, 31.88], [-0.35, 3.21, 31.88], [-15.09, 2.56, 29.56], [-1.54, 1.39, 29.67], [-0.29, 1.4, 26.6], [-0.27, 4.01, 27.44], [-5.71, 4.17, 36.55], [-5.71, 1.29, 36.35], [-4.37, 0.32, 34.14], [-7.06, 5.13, 34.21], [-5.71, 4.17, 31.88], [-5.71, 1.29, 31.88], [-4.41, 0.24, 29.51], [-7.23, 5.32, 29.49], [-5.65, 1.61, 26.49], [-5.64, 4.22, 27.53], [-8.4, 0.33, 36.55], [-8.39, 3.21, 36.35], [-7.06, 2.24, 34.14], [-9.74, 1.29, 34.21], [-8.4, 0.32, 31.88], [-8.4, 3.21, 31.88], [-6.96, 2.41, 29.54], [-9.91, 1.08, 29.66], [-8.25, 4.03, 26.5], [-8.38, 1.29, 27.47]], "relaxed_positions_A": [[-7.98, 3.59, 6.96], [-10.66, 2.18, 6.96], [-6.23, 3.67, 6.65], [-8.91, 2.1, 6.65], [-10.76, 4.79, 8.23], [-8.08, 0.98, 8.23], [-8.59, 4.67, 8.36], [-5.9, 1.09, 8.36], [-8.04, 3.79, 9.99], [-10.72, 1.97, 9.99], [-6.15, 3.68, 9.94], [-8.83, 2.08, 9.94], [-10.73, 4.75, 11.6], [-8.05, 1.01, 11.6], [-8.55, 4.67, 11.6], [-5.87, 1.09, 11.6], [-8.04, 3.81, 13.25], [-10.73, 1.96, 13.25], [-6.16, 3.65, 13.25], [-8.85, 2.11, 13.25], [-10.73, 4.75, 14.89], [-8.05, 1.01, 14.89], [-8.55, 4.67, 14.89], [-5.87, 1.09, 14.89], [-8.04, 3.81, 16.54], [-10.73, 1.96, 16.54], [-6.16, 3.65, 16.54], [-8.85, 2.11, 16.54], [-10.73, 4.75, 18.18], [-8.05, 1.01, 18.18], [-8.55, 4.67, 18.18], [-5.87, 1.09, 18.18], [-8.04, 3.81, 19.82], [-10.73, 1.96, 19.82], [-6.16, 3.65, 19.82], [-8.85, 2.11, 19.82], [-10.75, 4.76, 21.48], [-8.06, 1.01, 21.48], [-8.57, 4.67, 21.44], [-5.88, 1.08, 21.43], [-8.07, 3.82, 23.08], [-10.76, 1.97, 23.09], [-6.2, 3.64, 23.13], [-8.88, 2.12, 23.12], [-10.79, 4.77, 24.81], [-8.11, 1.04, 24.79], [-8.63, 4.71, 24.63], [-5.95, 1.01, 24.6], [-2.61, 3.59, 6.96], [-5.29, 2.18, 6.96], [-0.86, 3.67, 6.65], [-3.54, 2.1, 6.65], [-5.39, 4.79, 8.23], [-2.71, 0.98, 8.23], [-3.22, 4.67, 8.36], [-0.54, 1.09, 8.36], [-2.67, 3.79, 9.99], [-5.35, 1.97, 9.99], [-0.78, 3.68, 9.94], [-3.47, 2.08, 9.94], [-5.36, 4.75, 11.6], [-2.68, 1.01, 11.6], [-3.18, 4.67, 11.6], [-0.5, 1.09, 11.6], [-2.67, 3.81, 13.25], [-5.36, 1.96, 13.25], [-0.8, 3.65, 13.25], [-3.48, 2.11, 13.25], [-5.36, 4.75, 14.89], [-2.68, 1.01, 14.89], [-3.18, 4.67, 14.89], [-0.5, 1.09, 14.89], [-2.67, 3.81, 16.54], [-5.36, 1.96, 16.54], [-0.8, 3.65, 16.54], [-3.48, 2.11, 16.54], [-5.36, 4.75, 18.18], [-2.68, 1.01, 18.18], [-3.18, 4.67, 18.18], [-0.5, 1.09, 18.18], [-2.67, 3.81, 19.82], [-5.36, 1.96, 19.82], [-0.8, 3.65, 19.82], [-3.48, 2.11, 19.82], [-5.38, 4.75, 21.49], [-2.69, 1.01, 21.49], [-3.2, 4.68, 21.44], [-0.51, 1.08, 21.44], [-2.71, 3.82, 23.08], [-5.39, 1.94, 23.07], [-0.83, 3.62, 23.13], [-3.51, 2.12, 23.13], [-5.44, 4.69, 24.82], [-2.75, 1.08, 24.82], [-3.27, 4.75, 24.6], [-0.57, 1.0, 24.64], [-13.35, 3.59, 6.96], [-16.03, 2.18, 6.96], [-11.6, 3.67, 6.65], [-14.28, 2.1, 6.65], [-0.03, 4.79, 8.23], [-13.45, 0.98, 8.23], [-13.96, 4.67, 8.36], [-11.27, 1.09, 8.36], [-13.4, 3.79, 9.99], [-16.09, 1.97, 9.99], [-11.52, 3.68, 9.94], [-14.2, 2.08, 9.94], [-16.1, 4.75, 11.6], [-13.42, 1.01, 11.6], [-13.92, 4.67, 11.6], [-11.24, 1.09, 11.6], [-13.41, 3.81, 13.25], [-16.09, 1.96, 13.25], [-11.53, 3.65, 13.25], [-14.22, 2.11, 13.25], [-16.1, 4.75, 14.89], [-13.42, 1.01, 14.89], [-13.92, 4.67, 14.89], [-11.24, 1.09, 14.89], [-13.41, 3.81, 16.54], [-16.09, 1.96, 16.54], [-11.53, 3.65, 16.54], [-14.22, 2.11, 16.54], [-16.1, 4.75, 18.18], [-13.42, 1.01, 18.18], [-13.92, 4.67, 18.18], [-11.24, 1.09, 18.18], [-13.41, 3.81, 19.82], [-16.09, 1.96, 19.82], [-11.53, 3.65, 19.82], [-14.22, 2.11, 19.82], [-0.01, 4.74, 21.49], [-13.44, 1.01, 21.49], [-13.93, 4.67, 21.45], [-11.26, 1.1, 21.45], [-13.44, 3.82, 23.09], [-0.02, 1.92, 23.09], [-11.56, 3.68, 23.14], [-14.24, 2.11, 23.15], [-0.06, 4.67, 24.8], [-13.49, 1.05, 24.83], [-13.98, 4.71, 24.66], [-11.31, 1.1, 24.67], [-11.07, 2.26, 36.58], [-11.07, 5.14, 36.37], [-9.73, 4.17, 34.17], [-12.42, 3.22, 34.24], [-11.08, 2.26, 31.91], [-11.08, 5.14, 31.91], [-9.65, 3.96, 29.61], [-12.31, 3.02, 29.44], [-10.98, 1.91, 26.52], [-11.06, 4.83, 27.53], [-13.76, 4.18, 36.58], [-13.76, 1.3, 36.37], [-12.42, 0.33, 34.17], [-15.1, 5.14, 34.24], [-13.76, 4.18, 31.91], [-13.76, 1.29, 31.91], [-12.48, 0.15, 29.66], [-15.17, 5.46, 29.48], [-13.64, 4.07, 26.55], [-13.7, 1.36, 27.55], [-3.02, 2.26, 36.58], [-3.02, 5.14, 36.37], [-1.68, 4.17, 34.17], [-4.37, 3.22, 34.24], [-3.02, 2.26, 31.91], [-3.02, 5.14, 31.91], [-1.75, 4.28, 29.65], [-4.25, 3.13, 29.64], [-2.92, 4.21, 26.49], [-3.04, 1.66, 27.5], [-0.34, 0.34, 36.58], [-0.34, 3.22, 36.37], [-15.1, 2.25, 34.17], [-1.68, 1.3, 34.24], [-0.34, 0.33, 31.91], [-0.34, 3.22, 31.91], [-15.08, 2.55, 29.59], [-1.52, 1.39, 29.69], [-0.26, 1.42, 26.58], [-0.26, 4.02, 27.46], [-5.71, 4.18, 36.58], [-5.7, 1.3, 36.37], [-4.37, 0.33, 34.17], [-7.05, 5.14, 34.24], [-5.71, 4.18, 31.91], [-5.71, 1.29, 31.91], [-4.42, 0.26, 29.54], [-7.22, 5.3, 29.53], [-5.62, 1.66, 26.47], [-5.66, 4.25, 27.54], [-8.39, 0.34, 36.58], [-8.39, 3.22, 36.37], [-7.05, 2.25, 34.17], [-9.74, 1.3, 34.24], [-8.39, 0.33, 31.91], [-8.39, 3.22, 31.91], [-6.96, 2.39, 29.57], [-9.91, 1.07, 29.67], [-8.25, 3.98, 26.48], [-8.38, 1.25, 27.49]], "largest_force_eV_per_A": 0.034}, "notes_on_the_results": {"warnings": ["The joined cell has rearranged, moving an atom of Mg in MgAg by 3.3 Å, and another search could end elsewhere."]}, "run_times": ["structure search with the learned potential PET-MAD and D3 (204 atoms): 718 s on 16 vCPUs (AMD EPYC).", "r²SCAN+rVV10 potentials and edges of a bulk crystal in our DFT code (8 atoms): 5 s on 16 vCPUs (AMD EPYC).", "HSE06 band edges of a bulk crystal in our DFT code (8 atoms): 9 s on 16 vCPUs (AMD EPYC).", "r²SCAN+rVV10 relaxation of a slab in our DFT code, 5 runs (60 to 204 atoms): 51 to 1,008 s each on 16 vCPUs (Intel Xeon).", "r²SCAN+rVV10 single point of a slab in our DFT code, 5 runs (60 to 204 atoms): 47 to 573 s each on 16 vCPUs (AMD EPYC, Intel Xeon)."]}